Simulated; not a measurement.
{"material": "I-42d AgAlSe₂(110) on P-3m1 CaCd₂As₂(10-11)", "family": "junctions of semiconductors and insulators", "design": {"substrate": "CaCd2As2", "film": "AgAlSe2", "fit": 1}, "method": "One abrupt interface between two stoichiometric slabs in vacuum, at 0 K, with the film strained to the substrate. Indices are on the axes of each space group's standard setting. Each crystal was relaxed beforehand in r²SCAN+rVV10 in VASP. The learned potential PET-MAD ranked its faces and endings, and with D3 chose the arrangement, and but for magnetic metals and some other magnets set the film's thinning and inner displacements and each slab's far face, which DFT holds as they are. r²SCAN+rVV10 in our DFT code (PAW, 480 eV, dipole correction) relaxed up to 6 Å on each side of the interface, and the same atoms of each slab alone, for up to three pairs of endings. The values are those of the pair with the highest work of separation less the cost of its two cuts, which is the potential's less what the bare slabs gain in DFT. Band edges are those of the unstrained bulk crystals in HSE06, plus any spin–orbit shift from r²SCAN in VASP, lined up by the atoms' potentials in each slab's middle, and followed to the interface along any field there.", "check_against_measurements": {"summary": "The valence offsets were compared with published measurements on 103 pairs, whatever face was measured, and the conduction offsets on 40, many of them derived from measured gaps. They were 0.91 and 0.93 eV off (root mean square). Half of the valence offsets were within 0.38 eV, but 19 missed by over 1 eV, and the worst by 3.9 eV. Sorted afterwards, those with a face that is said to be made neutral by a partly filled plane, or with a warning of a field, did no better than predicting no change, and those with a gap of over 6 eV were about 1.2 eV off. The work and the dipole are unchecked. About a fifth of the library was added after this comparison: most of its magnets, ordered alloys and semimetals, every crystal of over 24 atoms, and those with Pr, Nd or a noble gas.", "properties": {"valence offset": {"bar": "missed, with a mean error in a change of 0.92 eV, against a bar of 0.35 and 1.76 for predicting no change", "least_change_taken_as_resolved": "0.95 eV"}, "conduction offset": {"bar": "missed, with a mean error in a change of 0.70 eV, against a bar of 0.35 and 1.42 for predicting no change", "least_change_taken_as_resolved": "0.95 eV"}}}, "known_limit": "Our DFT code often warns that a k-mesh, which is shifted off Γ, lacks the crystal's symmetry. For 107 bulk crystals with that warning, the HSE06 gaps were within 0.1 eV of VASP's. Its effect on the slabs is untested.", "warnings": ["Nothing tests how far the two crystals would react in time, or whether this interface could be grown. Other faces, endings or oxygen contents can give very different values."], "substrate": {"formula": "CaCd2As2", "space_group": "P-3m1", "lattice_lengths_A": [4.398, 4.398, 7.155], "face": "(10-11)", "cells_in_the_ending": 1, "outer_planes_before_relaxing": "Cd, As at 0.7 Å, Ca at 1.0 Å, As at 1.3 Å", "on_the_relaxed_bare_face": "each element's outermost atom lies at a depth of 0.0 Å for Cd, 0.1 Å for As and 0.6 Å for Ca", "hse06_gap_eV": 0.91, "r2scan_rvv10_gap_without_spin_orbit_coupling_eV": 0.77, "spin_orbit_coupling_included": true, "bare_ionisation_energy_eV": 4.11, "bare_electron_affinity_eV": 3.2}, "film": {"formula": "AgAlSe2", "space_group": "I-42d", "lattice_lengths_A": [5.976, 5.976, 10.875], "face": "(110)", "cells_in_the_ending": 1, "outer_planes_before_relaxing": "AgAlSe, Se at 0.3 Å, AgAlSe at 2.2 Å, Se at 2.4 Å", "on_the_relaxed_bare_face": "each element's outermost atom lies at a depth of 0.0 Å for Se, 1.1 Å for Ag and 1.1 Å for Al", "note": "The lattice lengths are the unstrained crystal's, and the bare levels the strained film's.", "hse06_gap_eV": 2.31, "r2scan_rvv10_gap_without_spin_orbit_coupling_eV": 1.78, "spin_orbit_coupling_included": true, "bare_ionisation_energy_eV": 6.38, "bare_electron_affinity_eV": 4.07}, "fit": "3 cells of AgAlSe₂(110) on 4 of CaCd₂As₂(10-11), with [1-10] along [1-210], in 142.6 Å² and 248 atoms; the film is strained by +4.1% and −0.6% in the plane and −1.1% along its normal", "values": {"valence_offset_eV": -0.93, "conduction_offset_eV": 0.48, "work_of_separation_J_per_m2": 0.54, "shortest_distance_across_A": 2.54, "interface_dipole_eV": 1.34, "alignment": "straddling (type I), with the lower conduction edge in CaCd₂As₂ and the higher valence edge in CaCd₂As₂"}, "standard_errors": {}, "definitions": {"valence_offset_eV": "The film's valence edge less the substrate's.", "conduction_offset_eV": "The film's conduction edge less the substrate's.", "work_of_separation_J_per_m2": "The energy to part the interface into two relaxed slabs, with the film still strained.", "shortest_distance_across_A": "The shortest distance between an atom of the substrate and one of the film.", "interface_dipole_eV": "How far joining raises the film's levels against the substrate's, from where a common vacuum level puts them."}, "search": ["the learned potential PET-MAD, with D3's dispersion, relaxed 32 placings, and has a work of separation of 0.57 J/m² for this one", "CaCd₂As₂ ends, before relaxing and in one cell of its face, in Cd, As at 0.7 Å, Ca at 1.0 Å, As at 1.3 Å", "AgAlSe₂ ends, before relaxing and in one cell of its face, in AgAlSe, Se at 0.3 Å, AgAlSe at 2.2 Å, Se at 2.4 Å"], "other_endings": [], "bonding": "shortest distance across 2.54 Å (Al–As, the film's atom first); contacts within 1.17 times their covalent radii and 0.7 Å of both atoms' shortest: Al–As 2.1 per nm² at 2.54–2.65 Å, Se–Cd 1.4 per nm² at 2.60–2.76 Å, Ag–As 2.1 per nm² at 2.64–2.74 Å, Se–Ca 2.8 per nm² at 2.84–3.04 Å, Ag–Cd 1.4 per nm² at 2.87–2.99 Å", "structure": {"cell_A": [[8.795, 0.0, 0.0], [-4.398, 16.211, 0.0], [0.0, 0.0, 53.76]], "symbols": "Cd As Ca As Cd Cd As Ca As Cd Cd As Ca As Cd Cd As Ca As Cd Cd As Ca As Cd Cd As Ca As Cd Cd As Ca As Cd Cd As Ca As Cd Cd As Ca As Cd Cd As Ca As Cd Cd As Ca As Cd Cd As Ca As Cd Cd As Ca As Cd Cd As Ca As Cd Cd As Ca As Cd Cd As Ca As Cd Cd As Ca As Cd Cd As Ca As Cd Cd As Ca As Cd Cd As Ca As Cd Cd As Ca As Cd Cd As Ca As Cd Cd As Ca As Cd Cd As Ca As Cd Cd As Ca As Cd Cd As Ca As Cd Cd As Ca As Cd Cd As Ca As Cd Se Ag Al Se Se Ag Al Se Se Ag Al Se Se Ag Al Se Se Ag Al Se Se Ag Al Se Se Ag Al Se Se Ag Al Se Se Ag Al Se Se Ag Al Se Se Ag Al Se Se Ag Al Se Se Ag Al Se Se Ag Al Se Se Ag Al Se Se Ag Al Se Se Ag Al Se Se Ag Al Se Se Ag Al Se Se Ag Al Se Se Ag Al Se Se Ag Al Se Se Ag Al Se Se Ag Al Se Se Ag Al Se Se Ag Al Se Se Ag Al Se", "substrate_atoms": 140, "positions_from_the_learned_potential_A": [[-0.0, 2.01, 6.58], [2.2, 3.46, 6.72], [-0.01, 5.5, 7.21], [2.19, 7.56, 7.34], [2.19, 0.72, 8.25], [2.2, 3.74, 9.41], [-0.0, 5.15, 10.17], [2.2, 7.26, 10.47], [2.2, 1.27, 10.85], [0.0, 2.67, 11.49], [-0.0, 5.54, 12.83], [2.2, 6.97, 13.51], [2.2, 0.95, 13.84], [-0.0, 3.03, 14.17], [2.2, 4.46, 14.85], [2.2, 7.33, 16.19], [2.2, 0.65, 16.87], [0.0, 2.74, 17.2], [2.2, 4.82, 17.53], [0.0, 6.25, 18.21], [2.2, 1.02, 19.56], [0.0, 2.44, 20.24], [2.2, 4.53, 20.56], [-0.0, 6.61, 20.89], [2.2, 8.04, 21.57], [-0.0, 2.81, 22.92], [2.21, 4.17, 23.47], [0.07, 6.33, 23.86], [8.7, 0.27, 24.3], [2.11, 1.7, 24.84], [2.28, 4.81, 26.01], [0.14, 6.05, 26.81], [8.63, 0.1, 27.45], [2.03, 2.35, 27.53], [-0.21, 3.72, 27.89], [-2.2, 10.11, 6.58], [-0.0, 11.57, 6.72], [-2.21, 13.61, 7.21], [-0.01, 15.67, 7.34], [-0.01, 8.82, 8.25], [-0.0, 11.84, 9.41], [-2.2, 13.26, 10.17], [-0.0, 15.36, 10.47], [-0.0, 9.38, 10.85], [-2.2, 10.77, 11.49], [-2.2, 13.65, 12.83], [0.0, 15.07, 13.51], [0.0, 9.05, 13.84], [-2.2, 11.14, 14.17], [0.0, 12.56, 14.85], [-0.0, 15.44, 16.19], [0.0, 8.76, 16.87], [-2.2, 10.84, 17.2], [-0.0, 12.93, 17.53], [-2.2, 14.35, 18.21], [-0.0, 9.12, 19.56], [-2.2, 10.55, 20.24], [0.0, 12.63, 20.56], [-2.2, 14.72, 20.89], [0.0, 16.14, 21.57], [-2.2, 10.91, 22.92], [-0.02, 12.33, 23.69], [-2.27, 14.4, 24.01], [-2.1, 8.44, 24.19], [0.13, 9.77, 24.93], [-0.01, 12.81, 26.35], [-2.33, 14.19, 27.14], [-1.91, 7.98, 27.14], [0.23, 10.14, 27.57], [-1.99, 11.58, 28.24], [4.39, 2.01, 6.58], [6.59, 3.46, 6.72], [4.39, 5.5, 7.21], [6.59, 7.56, 7.34], [6.59, 0.72, 8.25], [6.6, 3.74, 9.41], [4.4, 5.15, 10.17], [6.59, 7.26, 10.47], [6.59, 1.27, 10.85], [4.4, 2.67, 11.49], [4.4, 5.54, 12.83], [6.6, 6.97, 13.51], [6.6, 0.95, 13.84], [4.4, 3.03, 14.17], [6.6, 4.46, 14.85], [6.6, 7.33, 16.19], [6.6, 0.65, 16.87], [4.4, 2.74, 17.2], [6.6, 4.82, 17.53], [4.4, 6.25, 18.21], [6.6, 1.02, 19.56], [4.4, 2.44, 20.24], [6.6, 4.53, 20.56], [4.4, 6.61, 20.89], [6.6, 8.04, 21.57], [4.4, 2.81, 22.92], [6.62, 4.21, 23.45], [4.46, 6.34, 23.85], [4.32, 0.28, 24.3], [6.51, 1.74, 24.83], [6.63, 4.78, 26.01], [4.51, 6.08, 26.81], [4.19, 0.15, 27.54], [6.45, 2.23, 27.45], [4.31, 3.73, 27.91], [2.2, 10.11, 6.58], [4.39, 11.57, 6.72], [2.19, 13.61, 7.21], [4.39, 15.67, 7.34], [4.39, 8.82, 8.25], [4.4, 11.84, 9.41], [2.2, 13.26, 10.17], [4.39, 15.36, 10.47], [4.4, 9.38, 10.85], [2.2, 10.77, 11.49], [2.2, 13.65, 12.83], [4.4, 15.07, 13.51], [4.4, 9.05, 13.84], [2.2, 11.14, 14.17], [4.4, 12.56, 14.85], [4.4, 15.44, 16.19], [4.4, 8.76, 16.87], [2.2, 10.84, 17.2], [4.4, 12.93, 17.53], [2.2, 14.35, 18.21], [4.4, 9.12, 19.56], [2.2, 10.55, 20.24], [4.4, 12.63, 20.56], [2.2, 14.72, 20.89], [4.4, 16.14, 21.57], [2.2, 10.91, 22.92], [4.34, 12.27, 23.81], [2.11, 14.43, 23.91], [2.32, 8.42, 24.24], [4.52, 9.75, 25.08], [4.22, 12.99, 26.41], [1.97, 14.2, 27.45], [2.36, 7.92, 27.34], [4.8, 9.9, 27.83], [2.5, 11.13, 28.36], [8.04, 1.45, 47.18], [5.83, 2.29, 46.11], [1.03, 2.36, 46.08], [3.19, 1.46, 46.52], [1.09, 4.3, 44.72], [7.88, 0.47, 44.77], [-1.0, 5.51, 44.59], [-3.08, 15.09, 44.4], [3.56, 1.52, 42.63], [1.2, 2.83, 42.5], [5.56, 2.85, 42.49], [7.6, 1.55, 42.35], [-3.4, 15.05, 40.55], [-1.03, 5.53, 40.4], [7.77, 0.15, 40.4], [1.35, 4.25, 40.25], [7.94, 1.54, 38.46], [5.57, 2.83, 38.3], [1.18, 2.84, 38.31], [3.2, 1.54, 38.16], [1.0, 4.24, 36.37], [7.77, 0.13, 36.22], [-1.02, 5.55, 36.22], [-3.05, 15.06, 36.07], [3.53, 1.68, 34.37], [1.2, 3.06, 33.95], [5.59, 2.91, 34.08], [7.67, 1.65, 34.03], [-3.22, 14.93, 32.26], [-0.93, 5.58, 31.9], [8.03, 0.1, 32.24], [1.43, 4.18, 31.52], [8.39, 1.26, 30.21], [5.85, 2.59, 30.06], [1.81, 2.24, 30.04], [3.71, 0.93, 30.31], [-0.76, 12.25, 47.18], [-2.97, 13.1, 46.11], [1.03, 13.16, 46.08], [3.19, 12.27, 46.52], [1.09, 15.11, 44.72], [-0.92, 11.28, 44.77], [3.39, 0.11, 44.59], [1.32, 9.68, 44.4], [3.56, 12.32, 42.63], [1.2, 13.63, 42.5], [-3.24, 13.66, 42.49], [-1.2, 12.36, 42.35], [1.0, 9.64, 40.55], [3.37, 0.13, 40.4], [-1.02, 10.95, 40.4], [1.35, 15.06, 40.25], [-0.85, 12.35, 38.46], [-3.23, 13.64, 38.3], [1.18, 13.65, 38.31], [3.2, 12.35, 38.16], [1.0, 15.05, 36.37], [-1.03, 10.93, 36.22], [3.37, 0.15, 36.22], [1.35, 9.65, 36.07], [3.48, 12.46, 34.4], [1.06, 13.8, 34.04], [-3.21, 13.58, 34.2], [-1.16, 12.35, 34.09], [0.93, 9.6, 32.18], [-0.78, 15.92, 32.68], [-0.99, 11.04, 32.12], [1.62, 15.12, 31.86], [-0.61, 12.66, 30.38], [-3.05, 14.0, 29.67], [1.63, 13.65, 29.94], [3.56, 12.43, 30.34], [3.64, 6.85, 47.18], [1.43, 7.69, 46.11], [5.43, 7.76, 46.08], [-1.21, 6.87, 46.52], [5.49, 9.7, 44.72], [3.48, 5.88, 44.77], [3.39, 10.92, 44.59], [5.72, 4.28, 44.4], [-0.84, 6.92, 42.63], [5.6, 8.23, 42.5], [1.16, 8.26, 42.49], [3.2, 6.96, 42.35], [5.4, 4.24, 40.55], [3.37, 10.93, 40.4], [3.37, 5.55, 40.4], [5.74, 9.65, 40.25], [3.55, 6.95, 38.46], [1.17, 8.24, 38.3], [5.57, 8.25, 38.31], [-1.2, 6.94, 38.16], [5.4, 9.64, 36.37], [3.37, 5.53, 36.22], [3.37, 10.95, 36.22], [5.74, 4.25, 36.07], [-0.85, 6.89, 34.23], [5.57, 8.24, 34.08], [1.17, 8.22, 34.14], [3.2, 6.9, 33.95], [5.42, 4.29, 32.07], [3.24, 10.81, 32.39], [3.34, 5.62, 31.9], [5.72, 9.84, 31.93], [3.11, 7.32, 30.22], [0.18, 8.63, 29.8], [5.21, 8.47, 30.01], [-1.82, 6.93, 29.76]], "relaxed_positions_A": [[-0.0, 2.01, 6.58], [2.2, 3.46, 6.72], [-0.01, 5.5, 7.21], [2.19, 7.56, 7.34], [2.19, 0.72, 8.25], [2.2, 3.74, 9.41], [-0.0, 5.15, 10.17], [2.2, 7.26, 10.47], [2.2, 1.27, 10.85], [0.0, 2.67, 11.49], [0.0, 5.54, 12.83], [2.2, 6.97, 13.51], [2.2, 0.95, 13.84], [0.0, 3.03, 14.17], [2.2, 4.46, 14.85], [2.2, 7.33, 16.19], [2.2, 0.65, 16.87], [0.0, 2.74, 17.2], [2.2, 4.82, 17.53], [0.0, 6.25, 18.21], [2.2, 1.02, 19.56], [0.0, 2.44, 20.24], [2.2, 4.53, 20.56], [0.0, 6.61, 20.89], [2.2, 8.04, 21.57], [0.0, 2.81, 22.92], [2.21, 4.18, 23.47], [0.07, 6.33, 23.87], [8.71, 0.28, 24.3], [2.11, 1.72, 24.84], [2.28, 4.78, 26.03], [0.14, 6.04, 26.82], [8.65, 0.12, 27.44], [2.04, 2.36, 27.53], [-0.22, 3.75, 27.98], [-2.2, 10.11, 6.58], [-0.0, 11.57, 6.72], [-2.21, 13.61, 7.21], [-0.01, 15.67, 7.34], [-0.01, 8.82, 8.25], [-0.0, 11.84, 9.41], [-2.2, 13.26, 10.17], [-0.0, 15.36, 10.47], [-0.0, 9.38, 10.85], [-2.2, 10.77, 11.49], [-2.2, 13.65, 12.83], [0.0, 15.07, 13.51], [0.0, 9.05, 13.84], [-2.2, 11.14, 14.17], [0.0, 12.56, 14.85], [0.0, 15.44, 16.19], [0.0, 8.76, 16.87], [-2.2, 10.84, 17.2], [0.0, 12.93, 17.53], [-2.2, 14.35, 18.21], [0.0, 9.12, 19.56], [-2.2, 10.55, 20.24], [0.0, 12.63, 20.56], [-2.2, 14.72, 20.89], [0.0, 16.14, 21.57], [-2.2, 10.91, 22.92], [-0.02, 12.33, 23.7], [-2.26, 14.4, 24.02], [-2.1, 8.43, 24.19], [0.13, 9.78, 24.94], [-0.0, 12.81, 26.38], [-2.32, 14.19, 27.14], [-1.92, 7.98, 27.13], [0.21, 10.15, 27.58], [-2.0, 11.6, 28.26], [4.39, 2.01, 6.58], [6.59, 3.46, 6.72], [4.39, 5.5, 7.21], [6.59, 7.56, 7.34], [6.59, 0.72, 8.25], [6.6, 3.74, 9.41], [4.4, 5.15, 10.17], [6.59, 7.26, 10.47], [6.59, 1.27, 10.85], [4.4, 2.67, 11.49], [4.4, 5.54, 12.83], [6.6, 6.97, 13.51], [6.6, 0.95, 13.84], [4.4, 3.03, 14.17], [6.6, 4.46, 14.85], [6.6, 7.33, 16.19], [6.6, 0.65, 16.87], [4.4, 2.74, 17.2], [6.6, 4.82, 17.53], [4.4, 6.25, 18.21], [6.6, 1.02, 19.56], [4.4, 2.44, 20.24], [6.6, 4.53, 20.56], [4.4, 6.61, 20.89], [6.6, 8.04, 21.57], [4.4, 2.81, 22.92], [6.62, 4.23, 23.44], [4.45, 6.33, 23.86], [4.32, 0.29, 24.29], [6.51, 1.76, 24.84], [6.64, 4.75, 26.02], [4.5, 6.05, 26.83], [4.2, 0.17, 27.53], [6.48, 2.23, 27.46], [4.34, 3.73, 27.97], [2.2, 10.11, 6.58], [4.39, 11.57, 6.72], [2.19, 13.61, 7.21], [4.39, 15.67, 7.34], [4.39, 8.82, 8.25], [4.4, 11.84, 9.41], [2.2, 13.26, 10.17], [4.39, 15.36, 10.47], [4.4, 9.38, 10.85], [2.2, 10.77, 11.49], [2.2, 13.65, 12.83], [4.4, 15.07, 13.51], [4.4, 9.05, 13.84], [2.2, 11.14, 14.17], [4.4, 12.56, 14.85], [4.4, 15.44, 16.19], [4.4, 8.76, 16.87], [2.2, 10.84, 17.2], [4.4, 12.93, 17.53], [2.2, 14.35, 18.21], [4.4, 9.12, 19.56], [2.2, 10.55, 20.24], [4.4, 12.63, 20.56], [2.2, 14.72, 20.89], [4.4, 16.14, 21.57], [2.2, 10.91, 22.92], [4.35, 12.27, 23.81], [2.12, 14.43, 23.93], [2.32, 8.42, 24.24], [4.52, 9.76, 25.09], [4.22, 12.98, 26.44], [1.98, 14.21, 27.47], [2.35, 7.9, 27.34], [4.79, 9.91, 27.84], [2.49, 11.13, 28.36], [8.04, 1.44, 47.2], [5.83, 2.29, 46.13], [1.03, 2.35, 46.1], [3.19, 1.46, 46.54], [1.1, 4.3, 44.74], [7.89, 0.47, 44.78], [-1.0, 5.51, 44.61], [-3.07, 15.08, 44.41], [3.56, 1.51, 42.65], [1.21, 2.82, 42.51], [5.56, 2.85, 42.5], [7.61, 1.55, 42.36], [-3.39, 15.04, 40.57], [-1.02, 5.53, 40.42], [7.78, 0.14, 40.42], [1.35, 4.25, 40.26], [7.95, 1.54, 38.48], [5.58, 2.83, 38.32], [1.18, 2.84, 38.33], [3.21, 1.54, 38.18], [1.0, 4.24, 36.39], [7.77, 0.12, 36.24], [-1.02, 5.55, 36.24], [-3.05, 15.05, 36.09], [3.53, 1.68, 34.39], [1.2, 3.06, 33.95], [5.59, 2.91, 34.09], [7.67, 1.64, 34.04], [-3.22, 14.92, 32.27], [-0.89, 5.59, 31.9], [8.03, 0.1, 32.25], [1.44, 4.18, 31.52], [8.41, 1.26, 30.21], [5.88, 2.58, 30.11], [1.83, 2.23, 30.05], [3.73, 0.94, 30.31], [-0.75, 12.25, 47.2], [-2.96, 13.09, 46.13], [1.03, 13.16, 46.1], [3.19, 12.27, 46.54], [1.1, 15.1, 44.74], [-0.91, 11.28, 44.78], [3.4, 0.11, 44.61], [1.32, 9.68, 44.41], [3.56, 12.32, 42.65], [1.21, 13.63, 42.51], [-3.23, 13.66, 42.5], [-1.19, 12.36, 42.36], [1.0, 9.64, 40.57], [3.37, 0.12, 40.42], [-1.02, 10.95, 40.42], [1.35, 15.05, 40.26], [-0.85, 12.35, 38.48], [-3.22, 13.64, 38.32], [1.18, 13.65, 38.33], [3.21, 12.34, 38.18], [1.0, 15.04, 36.39], [-1.02, 10.93, 36.24], [3.38, 0.14, 36.24], [1.35, 9.65, 36.09], [3.5, 12.45, 34.42], [1.08, 13.8, 34.04], [-3.2, 13.58, 34.22], [-1.15, 12.35, 34.11], [0.92, 9.6, 32.18], [-0.81, 15.93, 32.69], [-0.99, 11.04, 32.13], [1.61, 15.14, 31.87], [-0.61, 12.67, 30.4], [-3.06, 14.02, 29.67], [1.63, 13.66, 29.96], [3.57, 12.43, 30.34], [3.65, 6.85, 47.2], [1.44, 7.69, 46.13], [5.43, 7.76, 46.1], [-1.21, 6.86, 46.54], [5.5, 9.7, 44.74], [3.49, 5.88, 44.78], [3.4, 10.92, 44.61], [5.72, 4.28, 44.41], [-0.84, 6.92, 42.65], [5.6, 8.23, 42.51], [1.17, 8.25, 42.5], [3.21, 6.95, 42.36], [5.4, 4.24, 40.57], [3.37, 10.93, 40.42], [3.38, 5.55, 40.42], [5.75, 9.65, 40.26], [3.55, 6.94, 38.48], [1.18, 8.24, 38.32], [5.58, 8.25, 38.33], [-1.19, 6.94, 38.18], [5.4, 9.64, 36.39], [3.37, 5.53, 36.24], [3.38, 10.95, 36.24], [5.75, 4.25, 36.09], [-0.84, 6.89, 34.24], [5.57, 8.24, 34.08], [1.17, 8.22, 34.15], [3.19, 6.89, 33.97], [5.42, 4.31, 32.1], [3.21, 10.84, 32.39], [3.34, 5.63, 31.91], [5.71, 9.85, 31.94], [3.11, 7.33, 30.22], [0.14, 8.65, 29.81], [5.21, 8.47, 30.02], [-1.82, 6.93, 29.76]], "largest_force_eV_per_A": 0.029}, "run_times": ["structure search with the learned potential PET-MAD and D3 (248 atoms): 327 s on 16 vCPUs (AMD EPYC).", "r²SCAN+rVV10 potentials and edges of a bulk crystal in our DFT code, 2 runs (5 to 8 atoms): 4 to 6 s each on 16 vCPUs (AMD EPYC).", "HSE06 band edges of a bulk crystal in our DFT code, 2 runs (5 to 8 atoms): 9 s each on 16 vCPUs (AMD EPYC).", "r²SCAN+rVV10 relaxation of a slab in our DFT code, 3 runs (108 to 248 atoms): 144 to 2,166 s each on 16 vCPUs (AMD EPYC, Intel Xeon).", "r²SCAN+rVV10 single point of a slab in our DFT code (248 atoms): 750 s on 60 vCPUs (Intel Xeon).", "r²SCAN+rVV10 single point of a slab in our DFT code, 2 runs (108 to 140 atoms): 87 to 227 s each on 16 vCPUs (AMD EPYC)."]}